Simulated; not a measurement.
{"formula": "Eu3B2S6", "space_group": "C2/c", "property": "effective masses", "method": {"name": "r²SCAN without spin–orbit coupling or phonons, as the bare bands' conductivity masses, averaged over each edge's carriers at 300 K", "program": "The DFT code and BoltzTraP2 26.3.1", "known_error": "We have no test on magnets or on bands as narrow as its holes', whose masses depend strongly on the functional, and whose real carriers often hop as small polarons."}, "notes": ["A carrier's mass is the harmonic mean over directions.", "The distance to the next band is the least at one k-point, among the states within 0.1 eV of the edge.", "A density-of-states mass is that of one band with both spins which would hold as many carriers.", "Spin–orbit coupling on its heavy atoms can change the masses markedly.", "The moments are held in their order, which a real crystal may have lost at 300 K. Another order, even of nearly the same energy, can halve or double a heavy mass.", "Values are capped at 50 mₑ. A heavier mass is only rough, and the interpolation's noise can make it far too light.", "r²SCAN puts europium's filled 4f states too high, so the holes here may be theirs where a real crystal's aren't.", "Coordinates of k are in the reciprocal axes of the conventional cell.", "The remaining notes are on the crystal's structure and ground state.", "r²SCAN can make the volume of a compound of divalent Eu 5% too small.", "r²SCAN puts europium's filled 4f states too high, so the real gap may be much wider than r²SCAN's.", "r²SCAN can choose the wrong magnetic order, or give one to a crystal that really has none."], "caution": "Some of these results are doubtful; see the notes after them.", "values": {"electron_mass_mₑ": 0.59, "electron_masses_by_direction_mₑ": {"at 17° from [101]": 0.37, "at 7° from [10−1]": 0.82, "along b": 0.87}, "electron_density_of_states_mass_mₑ": 0.36, "effective_density_of_conduction_states_at_300_K_per_cm3": 5.4e+18, "conduction_bottom_at": "Γ", "distance_to_the_next_conduction_band_of_its_spin_eV": 0.49, "distance_to_the_conduction_bottom_of_the_other_spin_eV": 0.57, "hole_mass_mₑ": 49, "hole_masses_by_direction_mₑ": {"at 16° from the normal to the bc plane": 29, "at 16° from c": "over 50", "along b": "over 50"}, "hole_density_of_states_mass_mₑ": 21, "effective_density_of_valence_states_at_300_K_per_cm3": 2.5e+21, "valence_top_at": "near k = (0.43, 0, −0.52)", "distance_to_the_next_valence_band_of_its_spin_eV": 0.0, "distance_to_the_valence_top_of_the_other_spin_eV": 2.02}, "structure": {"cell": {"a": 10.01, "b": 6.553, "c": 15.227, "beta": 102.5}, "sites": [["Eu", "4e", 0, 0.018, 0.25], ["Eu", "8f", 0.1628, 0.488, 0.5868], ["B", "8f", 0.138, 0.3947, 0.8653], ["S", "8f", 0.0724, 0.1975, 0.9309], ["S", "8f", 0.11, 0.34, 0.3932], ["S", "8f", 0.2227, 0.3037, 0.7787]], "relaxed_in": "r²SCAN", "starting_structure": "a guess, made by putting other elements into another crystal's structure, and relaxing or resizing it with learned potentials"}, "ground_state": {"method": "r²SCAN", "program": "dft", "energy_above_hull_meV_per_atom": 0, "magnetic_order": "ferromagnetic"}, "notes_on_the_results": {"notes": ["Holes, whose edge lies at a point near k = (0.43, 0, −0.52): 28.6 mₑ at 16° from the normal to the bc plane, 73 at 16° from c and 76 along b, with a harmonic mean of 48.5. Their density-of-states mass, that of one band with both spins which would hold as many carriers as all their valleys do, is 21.3 mₑ. At the edge's own wavevector, the next band of its spin lies 0.04 eV lower. Among the states within 0.1 eV of the edge, that vertical distance falls to zero. The other spin's edge lies about 2.02 eV lower.", "The gap of these bands, 0.10 eV, is well under HSE06's, 1.73, so their edges may be other states than the real ones, or have other shapes.", "The interpolation failed our checks on a uniform k-mesh of 128 points, so these masses are from one of 297, with any finer points near the band edges."]}, "run_times": {"this_property": ["r²SCAN single point with band energies, 16 runs (22 atoms, 100 k-points, spin-polarised): from 29 s (bands at 1 k-point) to 4.1 min (bands at 320 k-points) on 16 vCPUs (Intel Xeon), summing to 32 min.", "BoltzTraP2, band interpolation and Boltzmann transport (22 atoms, 44 bands, 331 irreducible k-points): 46 s on 4 vCPUs (AMD EPYC).", "BoltzTraP2, band interpolation and Boltzmann transport (22 atoms, 44 bands, 1,369 irreducible k-points): 1.8 min on 32 vCPUs (AMD EPYC).", "Together these used 9.7 vCPU-hours."]}}